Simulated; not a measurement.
{"film": "amorphous In–Ga–Zn oxide (In:Ga:Zn = 2:3:1)", "defect": "an oxygen vacancy", "series": "Oxygen vacancies in amorphous In–Ga–Zn oxide (In:Ga:Zn = 2:3:1), from site to site", "method": "Plane-wave PAW DFT in our DFT code, at the one k-point (¼, ¼, ¼) and at the film's own fixed lattice. r²SCAN found the structures, with the middle of a smooth cutoff at 330 eV in the searches and then at 540 eV. HSE06, DD-PBE0 and HISS are single points at those structures, at 510 eV. DD-PBE0 has 1/ε∞ = 0.282 of exact exchange, by the film's calculated ε∞, and HISS is a double range-separated hybrid. An even number of electrons was relaxed without spin, and then tested for a lower magnetic state in r²SCAN, but in the hybrids only at saddles with a narrow gap. \"HSE06, relaxed\" is no single point, but has each structure converged again in HSE06. At each charge DFT relaxed starting structures about the site, and for a full shell that stayed there a learned potential proposed more. The lowest form at the site was taken, which needn't be the lowest in the cell. Where hops were searched, it then settled, step by step, into any lower minimum that it reaches with its electrons kept, either over less than 0.2 eV or, if that minimum is no hop away, by a way no higher than its lowest hop. Values are for the settled form unless they say otherwise. A vacancy lies at that O site of the perfect film which is left over when all O are matched to those by the least movement, so it can move while trapped electrons stay on some of the same metals. An ionised one often settles at another site, and its main level then includes that move. Annealing, which wasn't done, would let an ionised one find lower sites and the glass close up further about it, and so raise its levels. A hop moves an O or H by over 1.5 Å to another site, or changes what an H is bonded to. It keeps any trapped electrons at every minimum and saddle on its way, and in r²SCAN has a barrier back of at least 0.15 eV. Its barrier is r²SCAN's highest saddle over the start, with no zero-point energy or correction for images. Where it has several, those within 0.1 eV of that one were tested too, and some lower ones, as where its prefactor is large. Its rate adds the waiting time over any of them that lengthens the wait by a quarter or more in some method. An untested one may still be the slowest. A rate is along that one way, and counts no time in any minimum but the start. A hop's end may fall further. A single hop may be undone, so these aren't the activation energies of diffusion. Climbing-image nudged elastic bands (NEBs) ran towards the likeliest neighbouring minima. A saddle was sought at each hump, and any that converged was relaxed down both sides, until saddles, or NEBs with no hump, joined the two ends, or a few rounds had run. The lowest hops found are given, with each sort of end in turn. Rates are from harmonic transition-state theory with quantum modes and no thermal expansion, times Skodje and Truhlar's tunnelling factor for a parabolic barrier. A prefactor is one saddle's rate divided by exp(−barrier/kT), so it includes the zero-point energy, which the barrier leaves out. Every method's rate has r²SCAN's prefactor, in which any other mode within 15 cm⁻¹ of zero counts as 15. The modes are the whole cell's, at the lower cutoff. Structures and charges are r²SCAN's. In, Ga and Zn count as bonded to O within 2.65, 2.35 and 2.5 Å, and to H within 2.45, 2.2 and 2.25. A bond to O is broken or made if it passes that by 0.15 Å on both sides. Coordinates are in Å from the O, the vacant site, the H or the middle of two H.", "film's_making": "The film is modelled by 8 cubic, periodic and stoichiometric cells of 174 atoms, with no surface and no hydrogen of their own. A learned potential cooled each from a melt, at 10 K/ps from 1,900 to 700 K, at no pressure. r²SCAN relaxed the cells to zero pressure, though a cube keeps a shear stress of about 1 GPa, and aged them: it put a vacancy (neutral, and +2) or a proton at each O, or a hydride beside each metal atom, relaxed, undid that and relaxed again, and kept any form that was over 0.04 eV lower with no O–O or metal–metal bond. A wider search can still find lower ones. A sputtered or ALD film isn't made so, and its structure may differ.", "known_errors": "At 34 sites r²SCAN's search was repeated with twice the effort and another seed. Of their 50 lowest barriers, 37 stayed within 0.05 eV. The rest moved by a median of 24%, and three several-fold, mostly as the defect began in another form. At the full cutoff and with opposite finite differences, 12 hops' r²SCAN prefactors moved by 0.08 of a decade (root mean square; 20%), but the harmonic approximation itself wasn't tested. Converged again in cells eight times as large, in r²SCAN at the lower cutoff, 61 barriers moved by 0.10 eV (root mean square; 12% of their mean), and most where the defect rearranges the film widely. Nine more had saddles whose filled level lay over r²SCAN's conduction edge or within 0.3 eV of it, and at least four of those ionised. Even with their electrons kept at the defect, the nine fell by 25% on average (17% in HSE06 at those structures), and two by over 75%. At the same structures, 31 r²SCAN barriers differed in VASP by 0.05 eV (root mean square; 6%). Against the RPA at the same structures, 36 barriers of defects with H were on average 12% lower in r²SCAN, and 7 to 8% in HSE06 and DD-PBE0, while HISS's scattered by 12%. For 24 of bare vacancies, the root mean square difference was 5% in HSE06 and DD-PBE0, 10% in r²SCAN and 14% in HISS. ", "lab_check": "We found no measured barrier or rate that is known to be this defect's, so these values are unchecked. Models of films' anneals and transistors' drift that were built on like calculations have missed their tests against measurements.", "cell": {"atoms": "In24 Ga36 Zn12 O102", "side_Å": 12.95, "film's_density_g/cm³": 5.81}, "site": "cell 3, site 169 (InGa2), an O that was chosen at random, apart from its cell's others", "charges": [{"charge": "+2", "start": {"vacant_O_site_in_the_perfect_film": {"its_metals_(and_how_many_O_each_has)": "Ga at 1.86 Å (4 O), Ga at 1.94 Å (5 O), In at 2.10 Å (4 O)", "Bader_charge_e": -1.29, "electron's_potential_energy_over_the_mean_at_O_eV": -0.13}}, "search": "13 relaxations at neighbouring places, 26 NEBs and 24 saddles", "hops": [{"hop": "the vacancy moves", "saddles_on_the_way": 4, "film's_change": {"furthest_move": "O by 2.68 Å", "move_over_0.5_Å": "7 O, 2 Zn, 4 In and 1 Ga", "bonds_broken": "6 In–O, 1 Ga–O and 2 Zn–O", "bonds_made": "5 In–O, 2 Ga–O and 2 Zn–O"}, "saddle": {"its_unstable_mode_moves_most": "O", "moving_O's_metals": "Ga at 1.79 Å (4 O), Zn at 1.98 Å (4 O), In at 2.23 Å (6 O)", "atoms_within_3.5_Å_of_the_moving_O_xyz": "O 0.00 0.00 0.00; Ga 1.66 -0.61 -0.27; Zn -1.33 0.46 -1.39; In -0.72 1.28 1.68; Ga -0.72 -2.31 0.79; O -2.29 1.12 0.24; O 1.09 -2.41 -0.16; O 0.67 -0.16 2.73; O -2.05 -1.40 1.74; O -0.04 0.92 -3.01; O 3.16 0.21 0.39; O 2.28 -1.04 -2.04; O 1.69 2.32 1.85; Ga -3.30 -0.17 1.05; O -2.44 -0.82 -2.36", "imaginary_wavenumber_cm⁻¹": 120}, "end": {"metals_about_the_emptied_site": "In2GaZn"}, "end_over_the_start_eV": {"r²SCAN": -0.25, "HSE06": -0.45, "DD-PBE0": -0.48, "HISS": -0.54, "HSE06, relaxed": -0.46}, "barrier_eV": {"r²SCAN": 0.35, "HSE06": 0.31, "DD-PBE0": 0.33, "HISS": 0.45, "HSE06, relaxed": 0.29}, "barrier's_range_across_methods": {"eV": 0.16, "percent_of_their_mean": 47}, "zero-point_change_eV": -0.05, "other_saddles_that_slow_it": [{"over_r²SCAN's_highest_eV": {"r²SCAN": -0.17, "HSE06": -0.18, "DD-PBE0": -0.2, "HISS": -0.35}, "imaginary_wavenumber_cm⁻¹": 52, "zero-point_change_eV": 0.0, "prefactor_THz": {"100 °C": 4.5, "250 °C": 4.6, "400 °C": 4.7}}], "rates": {"100 °C": {"prefactor_THz": 35.0, "log10_of_the_rate_per_second": {"r²SCAN": 8.8, "HSE06": 9.3, "DD-PBE0": 9.0, "HISS": 7.4, "HSE06, relaxed": 9.6}, "range_in_decades": 2.2}, "250 °C": {"prefactor_THz": 29.0, "log10_of_the_rate_per_second": {"r²SCAN": 10.0, "HSE06": 10.4, "DD-PBE0": 10.2, "HISS": 9.1, "HSE06, relaxed": 10.6}, "range_in_decades": 1.5}, "400 °C": {"prefactor_THz": 27.0, "log10_of_the_rate_per_second": {"r²SCAN": 10.7, "HSE06": 11.0, "DD-PBE0": 10.9, "HISS": 10.0, "HSE06, relaxed": 11.2}, "range_in_decades": 1.1}}, "notes": ["Its rates count the other saddle given too, while the barrier and the prefactor beside them are those of r²SCAN's highest alone. A height over it is from single points at both saddles, as the search left them, with spin tested only at a narrow gap. Relaxed HSE06 takes HSE06's."]}, {"hop": "the vacancy moves", "saddles_on_the_way": 2, "film's_change": {"furthest_move": "O by 1.93 Å", "move_over_0.5_Å": "3 O, 2 Zn and 3 In", "bonds_broken": "4 In–O and 1 Zn–O", "bonds_made": "1 In–O, 1 Ga–O and 2 Zn–O"}, "saddle": {"its_unstable_mode_moves_most": "O", "moving_O's_metals": "Ga at 1.78 Å (4 O), In at 2.04 Å (4 O)", "atoms_within_3.5_Å_of_the_moving_O_xyz": "O 0.00 0.00 0.00; Ga 0.38 0.48 -1.66; In 1.19 -0.65 1.52; O -1.62 1.95 0.05; Ga -2.20 0.71 1.24; Ga 0.06 2.76 0.20; O 0.96 2.28 -1.47; O -1.11 0.17 2.66; O 0.03 -2.34 1.89; O 1.35 -0.78 -2.62; O 2.50 -1.75 0.21; O -0.88 0.85 -2.98; O -2.93 -1.01 0.89; O 2.05 0.84 2.62; O 0.11 -3.26 -1.27", "imaginary_wavenumber_cm⁻¹": 107}, "end": {"metals_about_the_emptied_site": "In2Ga"}, "end_over_the_start_eV": {"r²SCAN": -0.17, "HSE06": -0.31, "DD-PBE0": -0.34, "HISS": -0.38, "HSE06, relaxed": -0.32}, "barrier_eV": {"r²SCAN": 0.4, "HSE06": 0.27, "DD-PBE0": 0.26, "HISS": 0.24, "HSE06, relaxed": 0.25}, "barrier's_range_across_methods": {"eV": 0.16, "percent_of_their_mean": 55}, "zero-point_change_eV": 0.03, "rates": {"100 °C": {"prefactor_THz": 3.2, "log10_of_the_rate_per_second": {"r²SCAN": 7.1, "HSE06": 8.8, "DD-PBE0": 9.0, "HISS": 9.2, "HSE06, relaxed": 9.2}, "range_in_decades": 2.1}, "250 °C": {"prefactor_THz": 3.6, "log10_of_the_rate_per_second": {"r²SCAN": 8.7, "HSE06": 9.9, "DD-PBE0": 10.1, "HISS": 10.2, "HSE06, relaxed": 10.2}, "range_in_decades": 1.5}, "400 °C": {"prefactor_THz": 3.8, "log10_of_the_rate_per_second": {"r²SCAN": 9.6, "HSE06": 10.5, "DD-PBE0": 10.6, "HISS": 10.7, "HSE06, relaxed": 10.7}, "range_in_decades": 1.2}}}, {"hop": "the vacancy moves", "saddles_on_the_way": 3, "at_the_highest": "a rearrangement on the way", "film's_change": {"furthest_move": "O by 1.73 Å", "move_over_0.5_Å": "9 O, 3 Zn, 2 In and 1 Ga", "bonds_broken": "3 In–O, 2 Ga–O and 4 Zn–O", "bonds_made": "3 In–O, 2 Ga–O and 5 Zn–O"}, "saddle": {"its_unstable_mode_moves_most": "O", "moving_O's_metals": "Ga at 1.90 Å (4 O), Ga at 2.10 Å (5 O), In at 2.21 Å (5 O), Ga at 2.25 Å (5 O)", "atoms_within_3.5_Å_of_the_moving_O_xyz": "O 0.00 0.00 0.00; Ga -1.69 -0.17 -0.86; Ga 0.63 1.61 -1.19; In 1.65 -1.46 -0.21; Ga -0.93 0.69 1.93; O -0.15 2.28 1.21; O -1.04 0.71 -2.29; O -2.65 0.72 0.49; O 2.74 -0.02 0.76; O 0.24 -2.93 0.19; O 0.40 -0.13 3.10; O 1.54 0.79 -2.67; O -2.59 -1.79 -1.01; In -1.75 -2.82 0.75; O -2.23 -1.36 2.24", "imaginary_wavenumber_cm⁻¹": 61}, "end": {"metals_about_the_emptied_site": "InGa2"}, "end_over_the_start_eV": {"r²SCAN": 0.74, "HSE06": 0.61, "DD-PBE0": 0.6, "HISS": 0.58, "HSE06, relaxed": 0.59}, "barrier_eV": {"r²SCAN": 0.9, "HSE06": 0.88, "DD-PBE0": 0.94, "HISS": 1.18, "HSE06, relaxed": 0.86}, "barrier's_range_across_methods": {"eV": 0.32, "percent_of_their_mean": 33}, "zero-point_change_eV": -0.11, "rates": {"100 °C": {"prefactor_THz": 2600.0, "log10_of_the_rate_per_second": {"r²SCAN": 3.3, "HSE06": 3.5, "DD-PBE0": 2.7, "HISS": -0.5, "HSE06, relaxed": 3.8}, "range_in_decades": 4.3}, "250 °C": {"prefactor_THz": 1700.0, "log10_of_the_rate_per_second": {"r²SCAN": 6.6, "HSE06": 6.7, "DD-PBE0": 6.2, "HISS": 3.9, "HSE06, relaxed": 6.9}, "range_in_decades": 3.1}, "400 °C": {"prefactor_THz": 1400.0, "log10_of_the_rate_per_second": {"r²SCAN": 8.4, "HSE06": 8.5, "DD-PBE0": 8.1, "HISS": 6.3, "HSE06, relaxed": 8.7}, "range_in_decades": 2.4}}, "notes": ["Its prefactor is unusually large, as the modes are much softer at the saddle. The harmonic rate may be too high, or another of its saddles may limit it."]}]}, {"charge": "0", "start": {"vacant_O_site_in_the_perfect_film": {"its_metals_(and_how_many_O_each_has)": "Ga at 1.86 Å (4 O), Ga at 1.94 Å (5 O), In at 2.10 Å (4 O)", "Bader_charge_e": -1.29, "electron's_potential_energy_over_the_mean_at_O_eV": -0.13}, "trapped_electrons": {"of_the_highest_filled_level": "In with 3 O has 24% (and gains 0.71 e), Ga with 4 O has 11% (and gains 0.32 e)", "closest_of_those_metals": "In–Ga at 2.99 Å, against 3.63 in the perfect film"}}, "search": "14 relaxations at neighbouring places, 14 NEBs and 15 saddles", "ionising": "It can give electrons to the conduction band. In r²SCAN the lowest such way found has its top 0.20 eV over the start. That is only an upper bound, and has no rate, since the band lies well over its true edge at this k-point.", "hops": "None with a converged saddle and its electrons trapped all the way was found within about 3.5 eV, which doesn't show that there is none."}], "note_on_the_runs": "A run of rough relaxations has up to four, with the time of all and the steps of the longest.", "run_times": ["rough r²SCAN relaxations of a search, in our DFT code, 8 runs (173 atoms): 70 to 367 s each on 8 vCPUs (AMD EPYC).", "rough r²SCAN bands, with their saddles and descents, in our DFT code, 40 runs (173 atoms): 63 to 1,900 s each on 8 vCPUs (AMD EPYC, Intel Xeon).", "r²SCAN saddle search and single point, in our DFT code, 4 runs (173 atoms): 205 to 233 s each on 8 vCPUs (AMD EPYC).", "single points in HSE06, DD-PBE0, HISS, with the search for lower states, in our DFT code, 6 runs (173 atoms): 40 to 52 s each on one H100.", "HSE06 saddle search and single point, in our DFT code, 3 runs (173 atoms): 34 to 40 s each on one H100.", "r²SCAN relaxation and single point, in our DFT code, 3 runs (173 atoms): 162 to 183 s each on 8 vCPUs (AMD EPYC).", "HSE06 relaxation and single point, in our DFT code, 3 runs (173 atoms): 23 to 32 s each on one H100.", "the whole cell's rough r²SCAN force constants, by finite differences, in our DFT code, 6 runs (173 atoms): 176 to 188 s each on one H100.", "single points in r²SCAN, HSE06, DD-PBE0, HISS, with the search for lower states, in our DFT code, 4 runs (173 atoms): 41 to 49 s each on one H100."]}